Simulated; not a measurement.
{"formula": "ScNbNi4Al2", "space_group": "P4/mmm", "property": "plasma frequency and Fermi velocity", "method": {"name": "r²SCAN", "program": "The DFT code and BoltzTraP2 26.3.1", "known_error": "In our tests on 28 metals, its plasma frequencies missed the measured ones by 13% in the median and were mostly too high, most of all in the magnets Fe and FeSn, at 1.7 and 2.6 times the measured."}, "notes": ["BoltzTraP2 interpolated the bands from 450 irreducible k-points. The sums over the Fermi surface are at 300 K, without spin–orbit coupling. The plasma frequency is Drude's, unscreened. All electrons are taken to have one mean free path λ, which isn't calculated. Correlations that make electrons heavier are left out."], "values": {"plasma_frequency_eV": 3.94, "rms_fermi_velocity_1e5_m_per_s": 3.44, "resistivity_times_mean_free_path_1e-16_ohm_m2": 11.5, "lowest_plasma_frequency_eV": 3.88, "highest_plasma_frequency_eV": 4.04, "resistivity_times_mean_free_path_along_best_axis_1e-16_ohm_m2": 10.7, "resistivity_times_mean_free_path_along_worst_axis_1e-16_ohm_m2": 12.0}, "structure": {"cell": {"a": 4.242, "c": 5.965}, "sites": [["Sc", "1a", 0, 0, 0], ["Nb", "1d", 0.5, 0.5, 0.5], ["Ni", "4i", 0, 0.5, 0.2662], ["Al", "1b", 0, 0, 0.5], ["Al", "1c", 0.5, 0.5, 0]], "relaxed_in": "r²SCAN", "starting_structure": "a guess, made by putting other elements into another crystal's structure, and relaxing or resizing it with learned potentials"}, "ground_state": {"method": "r²SCAN", "program": "dft", "energy_above_hull_meV_per_atom": 0, "magnetic_order": "none"}, "notes_on_the_results": {"notes": ["The plasma frequency is 3.88 eV in the ab plane and 4.04 along c, with a root mean square of 3.94. On their own k-mesh, these sums have 0.67 states per eV and atom at the Fermi level.", "The resistivity times λ is 12.0 × 10⁻¹⁶ Ω m² in the ab plane and 10.7 along c, with a harmonic mean of 11.5."]}, "run_times": {"this_property": ["r²SCAN single point with band energies, 2 runs (8 atoms, 392 k-points): 12 s (bands at 75 k-points) and 16 s (bands at 189 k-points) on 4 vCPUs (AMD EPYC).", "r²SCAN single point with band energies, 3 runs (8 atoms, 392 k-points): from 7 s (bands at 320 k-points) to 9 s (bands at 450 k-points) on 16 vCPUs (AMD EPYC), summing to 25 s.", "BoltzTraP2, band interpolation and Boltzmann transport, 3 runs (8 atoms, 6 bands): from 4 s (75 irreducible k-points) to 5 s (450 irreducible k-points) on 4 vCPUs (AMD EPYC), summing to 13 s.", "Together these used 9.4 vCPU-minutes."]}}